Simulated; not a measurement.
{"material": "Pnma SrY₂O₄(001) on R3m InSe(0001)", "family": "junctions of semiconductors and insulators", "design": {"substrate": "InSe R3m", "film": "SrY2O4", "fit": 1}, "method": "One abrupt interface between two stoichiometric slabs in vacuum, at 0 K, with the film strained to the substrate. Indices are on the axes of each space group's standard setting. Each crystal was relaxed beforehand in r²SCAN+rVV10 in VASP. The learned potential PET-MAD ranked its faces and endings, and with D3 chose the arrangement, and but for magnetic metals and some other magnets set the film's thinning and inner displacements and each slab's far face, which DFT holds as they are. r²SCAN+rVV10 in our DFT code (PAW, 480 eV, dipole correction) relaxed up to 6 Å on each side of the interface, and the same atoms of each slab alone, for up to three pairs of endings. The values are those of the pair with the highest work of separation less the cost of its two cuts, which is the potential's less what the bare slabs gain in DFT. Band edges are those of the unstrained bulk crystals in HSE06, plus any spin–orbit shift from r²SCAN in VASP, lined up by the atoms' potentials in each slab's middle, and followed to the interface along any field there.", "check_against_measurements": {"summary": "The valence offsets were compared with published measurements on 103 pairs, whatever face was measured, and the conduction offsets on 40, many of them derived from measured gaps. They were 0.91 and 0.93 eV off (root mean square). Half of the valence offsets were within 0.38 eV, but 19 missed by over 1 eV, and the worst by 3.9 eV. Sorted afterwards, those with a face that is said to be made neutral by a partly filled plane, or with a warning of a field, did no better than predicting no change, and those with a gap of over 6 eV were about 1.2 eV off. The work and the dipole are unchecked. About a fifth of the library was added after this comparison: most of its magnets, ordered alloys and semimetals, every crystal of over 24 atoms, and those with Pr, Nd or a noble gas.", "properties": {"valence offset": {"bar": "missed, with a mean error in a change of 0.92 eV, against a bar of 0.35 and 1.76 for predicting no change", "least_change_taken_as_resolved": "0.95 eV"}, "conduction offset": {"bar": "missed, with a mean error in a change of 0.70 eV, against a bar of 0.35 and 1.42 for predicting no change", "least_change_taken_as_resolved": "0.95 eV"}}}, "known_limit": "Our DFT code often warns that a k-mesh, which is shifted off Γ, lacks the crystal's symmetry. For 107 bulk crystals with that warning, the HSE06 gaps were within 0.1 eV of VASP's. Its effect on the slabs is untested.", "warnings": ["Only those faces of SrY₂O₄ that have small cells were tried, so it may have one of lower energy.", "Nothing tests how far the two crystals would react in time, or whether this interface could be grown. Other faces, endings or oxygen contents can give very different values."], "substrate": {"formula": "InSe", "space_group": "R3m", "lattice_lengths_A": [4.022, 4.022, 25.297], "face": "(0001)", "cells_in_the_ending": 1, "outer_planes_before_relaxing": "Se, In at 1.3 Å", "on_the_relaxed_bare_face": "each element's outermost atom lies at a depth of 0.0 Å for Se and 1.3 Å for In", "hse06_gap_eV": 1.12, "r2scan_rvv10_gap_without_spin_orbit_coupling_eV": 0.8, "spin_orbit_coupling_included": true, "bare_ionisation_energy_eV": 5.68, "bare_electron_affinity_eV": 4.56}, "film": {"formula": "SrY2O4", "space_group": "Pnma", "lattice_lengths_A": [10.03, 3.404, 11.889], "face": "(001)", "cells_in_the_ending": 1, "outer_planes_before_relaxing": "O, O at 0.5 Å, Sr at 0.8 Å, Y₂ at 1.3 Å", "on_the_relaxed_bare_face": "each element's outermost atom lies at a depth of 0.0 Å for O, 0.8 Å for Sr and 0.9 Å for Y", "note": "The lattice lengths are the unstrained crystal's, and the bare levels the strained film's.", "hse06_gap_eV": 5.3, "r2scan_rvv10_gap_without_spin_orbit_coupling_eV": 4.25, "spin_orbit_coupling_included": true, "bare_ionisation_energy_eV": 6.28, "bare_electron_affinity_eV": 0.98}, "fit": "2 cells of SrY₂O₄(001) on 5 of InSe(0001), with [010] along [10-10], in 70.0 Å² and 172 atoms; the film is strained by +2.3% and +0.2% in the plane and −0.9% along its normal", "values": {"valence_offset_eV": -0.72, "conduction_offset_eV": 3.45, "work_of_separation_J_per_m2": 0.38, "shortest_distance_across_A": 2.95, "interface_dipole_eV": -0.12, "alignment": "straddling (type I), with the lower conduction edge in InSe and the higher valence edge in InSe"}, "standard_errors": {}, "definitions": {"valence_offset_eV": "The film's valence edge less the substrate's.", "conduction_offset_eV": "The film's conduction edge less the substrate's.", "work_of_separation_J_per_m2": "The energy to part the interface into two relaxed slabs, with the film still strained.", "shortest_distance_across_A": "The shortest distance between an atom of the substrate and one of the film.", "interface_dipole_eV": "How far joining raises the film's levels against the substrate's, from where a common vacuum level puts them."}, "search": ["the learned potential PET-MAD, with D3's dispersion, relaxed 32 placings, and has a work of separation of 0.53 J/m² for this one", "InSe ends, before relaxing and in one cell of its face, in Se, In at 1.3 Å", "SrY₂O₄ ends, before relaxing and in one cell of its face, in O, O at 0.5 Å, Sr at 0.8 Å, Y₂ at 1.3 Å"], "other_endings": [], "bonding": "shortest distance across 2.95 Å (O–Se, the film's atom first); contacts within 1.17 times their covalent radii and 0.7 Å of both atoms' shortest: Y–Se 1.4 per nm² at 3.35 Å, Sr–Se 1.4 per nm² at 3.48 Å", "structure": {"cell_A": [[0.0, 6.966, 0.0], [-10.055, -3.483, 0.0], [0.0, 0.0, 60.48]], "symbols": "Se In In Se Se In In Se Se In In Se Se In In Se Se In In Se Se In In Se Se In In Se Se In In Se Se In In Se Se In In Se Se In In Se Se In In Se Se In In Se Se In In Se Se In In Se O O Sr Y Y O O O O Y Y Sr O O O O Sr Y Y O O O O Y Y Sr O O O O Sr Y Y O O O O Y Y Sr O O O O Sr Y Y O O O O Y Y Sr O O O O Sr Y Y O O O O Y Y Sr O O O O Sr Y Y O O O O Y Y Sr O O O O Sr Y Y O O O O Y Y Sr O O O O Sr Y Y O O O O Y Y Sr O O", "substrate_atoms": 60, "positions_from_the_learned_potential_A": [[-6.03, 3.49, 6.84], [-8.04, 2.33, 8.11], [-8.04, 2.32, 10.91], [-4.02, 0.0, 12.18], [-8.04, 2.32, 15.28], [-6.03, 1.16, 16.55], [-6.03, 1.16, 19.34], [-8.04, 2.32, 20.61], [-6.03, 1.16, 23.71], [-8.04, -0.0, 24.97], [-10.05, 3.46, 27.81], [-6.0, 1.15, 29.1], [-2.01, 3.49, 6.84], [-4.02, 2.33, 8.11], [-4.02, 2.32, 10.91], [-0.0, 0.0, 12.18], [-4.02, 2.32, 15.28], [-2.01, 1.16, 16.55], [-2.01, 1.16, 19.34], [-4.02, 2.32, 20.61], [-2.01, 1.16, 23.71], [-4.03, -0.0, 24.94], [-6.04, 3.47, 27.77], [-2.07, 1.14, 29.04], [-4.02, 0.01, 6.84], [-6.03, -1.15, 8.11], [-6.03, -1.16, 10.91], [-2.01, 3.48, 12.18], [-6.03, -1.16, 15.28], [-4.02, 4.64, 16.55], [-4.02, 4.64, 19.34], [-6.03, -1.16, 20.61], [-4.02, 4.64, 23.71], [-6.03, 3.48, 24.96], [-8.03, -0.01, 27.76], [-3.99, 4.63, 29.05], [-8.04, 0.01, 6.84], [-10.05, -1.15, 8.11], [-0.0, 2.32, 10.91], [-6.03, 3.48, 12.18], [-0.0, 2.32, 15.28], [-8.04, -2.32, 16.55], [-8.04, -2.32, 19.34], [0.0, 2.32, 20.61], [-8.04, -2.32, 23.71], [-0.0, 0.01, 24.99], [-1.94, 3.46, 27.77], [-8.01, -2.31, 29.08], [-10.05, -3.48, 6.84], [-2.01, 5.81, 8.11], [-2.01, 5.81, 10.91], [-8.04, 0.0, 12.18], [-2.01, 5.81, 15.28], [-10.06, 1.16, 16.55], [0.0, 4.64, 19.34], [-2.01, 5.81, 20.61], [-0.0, 4.64, 23.71], [-2.01, 3.49, 24.98], [-4.01, 0.0, 27.72], [-10.0, 1.14, 29.05], [-6.28, 2.64, 53.64], [-3.16, 0.9, 53.0], [-8.49, -0.84, 52.88], [-1.98, 2.64, 52.52], [-5.37, 0.9, 52.73], [-0.29, 0.9, 52.43], [-7.45, 4.38, 51.42], [-4.79, 2.64, 51.04], [-1.7, 2.64, 50.39], [-6.76, -0.84, 49.97], [-0.16, 0.9, 50.01], [-3.57, 0.9, 49.64], [-8.94, -0.84, 49.23], [-6.12, 4.38, 48.78], [-1.09, 0.9, 47.97], [-3.86, 2.65, 47.49], [-8.51, -2.58, 47.18], [-5.19, 0.9, 46.74], [-1.72, 2.64, 46.75], [-6.73, -0.83, 46.36], [-9.74, -0.84, 45.65], [-2.24, 0.91, 45.21], [-5.25, 0.9, 44.5], [-0.2, 0.9, 44.11], [-6.79, -0.84, 44.12], [-3.46, 2.65, 43.68], [-8.12, -2.59, 43.37], [-0.83, 2.65, 42.89], [-5.86, 2.65, 42.08], [-3.09, 0.9, 41.6], [-8.49, -0.83, 41.29], [-1.76, 2.65, 40.85], [-5.23, 0.9, 40.86], [-0.22, 0.9, 40.47], [-7.26, 4.39, 39.76], [-4.71, 2.64, 39.32], [-1.7, 2.65, 38.62], [-6.75, -0.84, 38.22], [-0.16, 0.9, 38.23], [-3.48, 0.9, 37.79], [-8.89, -0.83, 37.48], [-6.12, 4.38, 37.0], [-1.2, 0.91, 36.29], [-3.92, 2.65, 35.79], [-8.54, -2.58, 35.29], [-5.15, 0.9, 34.95], [-1.76, 2.65, 35.06], [-6.68, -0.84, 34.57], [-9.85, -0.81, 34.05], [-2.4, 0.92, 33.58], [-5.24, 0.9, 32.6], [-0.32, 0.92, 32.4], [-6.9, -0.85, 32.43], [-3.4, 2.66, 31.99], [-8.17, -2.6, 32.33], [-1.12, 2.67, 31.4], [-6.28, -0.84, 53.64], [-3.16, 4.38, 53.0], [-8.49, 2.64, 52.88], [-1.98, 6.12, 52.52], [-5.37, 4.38, 52.73], [-0.29, 4.38, 52.43], [-7.45, 0.9, 51.42], [-4.79, -0.84, 51.04], [-1.7, 6.12, 50.39], [-6.76, 2.64, 49.97], [-0.16, 4.38, 50.01], [-3.57, 4.39, 49.64], [-8.94, 2.64, 49.23], [-6.12, 0.9, 48.78], [-1.09, 4.38, 47.97], [-3.86, -0.83, 47.49], [-8.51, 0.9, 47.18], [-5.19, 4.38, 46.74], [-1.72, 6.13, 46.75], [-6.73, 2.65, 46.36], [-9.74, 2.64, 45.65], [-2.24, 4.4, 45.21], [-5.25, 4.38, 44.5], [-0.2, 4.39, 44.11], [-6.79, 2.65, 44.12], [-3.46, -0.83, 43.68], [-8.12, 0.9, 43.37], [-0.83, 6.13, 42.89], [-5.86, -0.83, 42.08], [-3.09, 4.38, 41.6], [-8.49, 2.65, 41.29], [-1.76, 6.13, 40.85], [-5.23, 4.39, 40.86], [-0.22, 4.38, 40.47], [-7.26, 0.91, 39.76], [-4.71, -0.85, 39.32], [-1.7, 6.13, 38.62], [-6.75, 2.64, 38.22], [-0.16, 4.38, 38.23], [-3.48, 4.38, 37.79], [-8.89, 2.65, 37.48], [-6.12, 0.9, 37.0], [-1.21, 4.39, 36.3], [-3.93, -0.84, 35.78], [-8.54, 0.9, 35.34], [-5.16, 4.38, 34.96], [-1.76, 6.13, 35.06], [-6.68, 2.63, 34.57], [-9.86, 2.62, 34.05], [-2.43, 4.39, 33.58], [-5.27, 4.38, 32.56], [-0.28, 4.41, 32.37], [-6.88, 2.63, 32.43], [-3.4, -0.83, 32.02], [-8.14, 0.89, 32.12], [-1.15, 6.16, 31.41]], "relaxed_positions_A": [[-6.03, 3.49, 6.84], [-8.04, 2.33, 8.11], [-8.04, 2.32, 10.91], [-4.02, 0.0, 12.18], [-8.04, 2.32, 15.28], [-6.03, 1.16, 16.55], [-6.03, 1.16, 19.34], [-8.04, 2.32, 20.61], [-6.03, 1.16, 23.71], [-8.04, -0.0, 24.97], [-10.08, 3.44, 27.81], [-6.03, 1.15, 29.04], [-2.01, 3.49, 6.84], [-4.02, 2.33, 8.11], [-4.02, 2.32, 10.91], [0.0, 0.0, 12.18], [-4.02, 2.32, 15.28], [-2.01, 1.16, 16.55], [-2.01, 1.16, 19.34], [-4.02, 2.32, 20.61], [-2.01, 1.16, 23.71], [-4.03, -0.01, 24.95], [-6.06, 3.48, 27.75], [-2.07, 1.14, 29.05], [-4.02, 0.01, 6.84], [-6.03, -1.15, 8.11], [-6.03, -1.16, 10.91], [-2.01, 3.48, 12.18], [-6.03, -1.16, 15.28], [-4.02, 4.64, 16.55], [-4.02, 4.64, 19.34], [-6.03, -1.16, 20.61], [-4.02, 4.64, 23.71], [-6.03, 3.48, 24.96], [-8.07, 0.0, 27.75], [-4.03, 4.64, 29.03], [-8.04, 0.01, 6.84], [-10.05, -1.15, 8.11], [0.0, 2.32, 10.91], [-6.03, 3.48, 12.18], [0.0, 2.32, 15.28], [-8.04, -2.32, 16.55], [-8.04, -2.32, 19.34], [0.0, 2.32, 20.61], [-8.04, -2.32, 23.71], [-0.0, 0.0, 25.01], [-1.97, 3.45, 27.8], [-8.04, -2.32, 29.03], [-10.05, -3.48, 6.84], [-2.01, 5.81, 8.11], [-2.01, 5.81, 10.91], [-8.04, 0.0, 12.18], [-2.01, 5.81, 15.28], [-10.06, 1.16, 16.55], [0.0, 4.64, 19.34], [-2.01, 5.81, 20.61], [0.0, 4.64, 23.71], [-2.01, 3.49, 25.0], [-4.01, 0.02, 27.71], [-10.03, 1.13, 29.05], [-6.28, 2.65, 53.68], [-3.16, 0.91, 53.04], [-8.48, -0.83, 52.92], [-1.97, 2.65, 52.56], [-5.36, 0.91, 52.77], [-0.29, 0.91, 52.47], [-7.45, 4.39, 51.46], [-4.79, 2.66, 51.08], [-1.69, 2.65, 50.43], [-6.75, -0.83, 50.01], [-0.15, 0.91, 50.05], [-3.56, 0.92, 49.68], [-8.93, -0.83, 49.27], [-6.12, 4.4, 48.82], [-1.09, 0.91, 48.01], [-3.85, 2.66, 47.53], [-8.5, -2.57, 47.22], [-5.18, 0.91, 46.78], [-1.71, 2.66, 46.79], [-6.72, -0.82, 46.4], [-9.73, -0.83, 45.69], [-2.23, 0.93, 45.25], [-5.24, 0.91, 44.54], [-0.19, 0.92, 44.15], [-6.78, -0.82, 44.16], [-3.46, 2.67, 43.72], [-8.11, -2.57, 43.41], [-0.82, 2.66, 42.93], [-5.85, 2.66, 42.12], [-3.08, 0.91, 41.64], [-8.48, -0.82, 41.34], [-1.75, 2.66, 40.89], [-5.22, 0.92, 40.9], [-0.21, 0.91, 40.51], [-7.25, 4.41, 39.8], [-4.7, 2.65, 39.36], [-1.69, 2.66, 38.66], [-6.74, -0.82, 38.26], [-0.15, 0.91, 38.27], [-3.48, 0.91, 37.83], [-8.88, -0.82, 37.52], [-6.12, 4.4, 37.04], [-1.15, 0.92, 36.29], [-3.91, 2.66, 35.77], [-8.55, -2.57, 35.39], [-5.17, 0.91, 35.0], [-1.73, 2.66, 35.08], [-6.71, -0.82, 34.61], [-9.82, -0.8, 34.03], [-2.35, 0.93, 33.59], [-5.25, 0.91, 32.64], [-0.29, 0.93, 32.41], [-6.92, -0.83, 32.48], [-3.39, 2.67, 32.09], [-8.15, -2.58, 32.2], [-1.12, 2.68, 31.38], [-6.28, -0.83, 53.68], [-3.16, 4.4, 53.04], [-8.48, 2.65, 52.92], [-1.97, 6.14, 52.56], [-5.36, 4.4, 52.77], [-0.29, 4.4, 52.47], [-7.45, 0.91, 51.46], [-4.79, -0.83, 51.08], [-1.69, 6.14, 50.43], [-6.75, 2.65, 50.01], [-0.15, 4.4, 50.05], [-3.56, 4.4, 49.68], [-8.93, 2.65, 49.27], [-6.12, 0.91, 48.82], [-1.09, 4.39, 48.01], [-3.85, -0.82, 47.53], [-8.5, 0.91, 47.22], [-5.18, 4.4, 46.78], [-1.71, 6.14, 46.79], [-6.72, 2.66, 46.4], [-9.73, 2.65, 45.69], [-2.23, 4.41, 45.25], [-5.24, 4.4, 44.54], [-0.19, 4.4, 44.15], [-6.78, 2.66, 44.16], [-3.46, -0.82, 43.72], [-8.11, 0.91, 43.41], [-0.82, 6.15, 42.93], [-5.85, -0.82, 42.12], [-3.08, 4.4, 41.64], [-8.48, 2.66, 41.34], [-1.75, 6.15, 40.89], [-5.22, 4.4, 40.9], [-0.21, 4.4, 40.51], [-7.25, 0.92, 39.8], [-4.7, -0.83, 39.36], [-1.69, 6.15, 38.66], [-6.74, 2.66, 38.26], [-0.15, 4.4, 38.27], [-3.48, 4.4, 37.83], [-8.88, 2.66, 37.52], [-6.12, 0.91, 37.04], [-1.16, 4.4, 36.3], [-3.91, -0.83, 35.76], [-8.55, 0.92, 35.42], [-5.18, 4.4, 35.0], [-1.73, 6.14, 35.08], [-6.71, 2.65, 34.61], [-9.83, 2.64, 34.03], [-2.36, 4.4, 33.58], [-5.27, 4.39, 32.62], [-0.27, 4.42, 32.38], [-6.91, 2.64, 32.48], [-3.39, -0.83, 32.1], [-8.13, 0.91, 32.05], [-1.14, 6.17, 31.38]], "largest_force_eV_per_A": 0.013}, "run_times": ["structure search with the learned potential PET-MAD and D3 (172 atoms): 188 s on 16 vCPUs (AMD EPYC).", "r²SCAN+rVV10 potentials and edges of a bulk crystal in our DFT code, 2 runs (4 to 28 atoms): 8 to 9 s each on 16 vCPUs (AMD EPYC, Intel Xeon).", "HSE06 band edges of a bulk crystal in our DFT code (4 atoms): 13 s on 16 vCPUs (AMD EPYC).", "HSE06 band edges of a bulk crystal in our DFT code (28 atoms): 7 s on 60 vCPUs (AMD EPYC).", "r²SCAN+rVV10 relaxation of a slab in our DFT code, 3 runs (60 to 172 atoms): 56 to 1,185 s each on 16 vCPUs (AMD EPYC, Intel Xeon).", "r²SCAN+rVV10 single point of a slab in our DFT code, 3 runs (60 to 172 atoms): 34 to 261 s each on 16 vCPUs (AMD EPYC, Intel Xeon)."]}